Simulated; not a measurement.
{"reaction": "SiCl(CH3)3 + Si(OH)(OSiH3)3 → Si(CH3)3(OSi(OSiH3)3) + HCl", "site": "Si(OH)(OSiH3)3 stands for a lone silanol. The surface is silica.", "what": "Exchange. It breaks Si–Cl and H–O, and makes Si–O and H–Cl.", "about": "In area-selective deposition, unwanted growth often starts at a few sites or flaws of the surface that should stay bare. This is one first reaction at such a site, of a precursor, a fragment of one, an inhibitor, a co-reactant or a by-product. The second reactant is a small molecule that stands for one site of a surface, and its other groups only cap the bonds that would go on into the solid. It's free in the gas, so it lacks the solid's stiffness, crowding and neighbouring sites, and a cap that bends round and binds can set a value or a trend. Each molecule is taken as a monomer, though some dimerise, as many of Al's do. The entropies and rates are those of two free molecules, so they don't give a chance of sticking to a surface. The reaction was listed by rule, so the same pair may react faster in another way, and its molecules may never have been made. A complex may be held by a cap, and needn't be the lowest. Formulas show which atoms were joined at the start, and no multiple bonds.", "method": {"program": "PySCF 2.15.1, in Gaussian basis sets with density fitting. Elements beyond Kr have scalar-relativistic core potentials, and lighter ones no relativity.", "search": "The learned potential OrbMol-v2 searched each molecule's shapes, conformers and spins. It sought the path from random guesses with the bonds half made, and by drawing the free molecules together, and followed each saddle down on both sides. Isomers of one complex are taken to interconvert freely.", "structures": "The lowest few forms of each molecule and the lowest path's saddles were relaxed in ωB97X-D3(BJ), in def2-TZVP with def2-SVP on C and H. So were that path's intermediates, and the reactants' complex and the deepest one where the potential binds them by over 34 kJ/mol, in one whole spin. That functional also gave the harmonic vibrations (by finite differences), the dipoles, the Mayer bond orders and the Hirshfeld charges, whose free atoms are spherical, spin-restricted Hartree–Fock ones.", "energies": "Single points on those structures in def2-TZVPD, with no counterpoise correction. ωB97M-V is the main method, and each molecule has the spin that is lowest in it. Open shells are unrestricted, and so is a singlet saddle, pair's complex or molecule with a partly filled d shell, where ωB97X-D3(BJ) finds that lower. Those states were tested for stability only in that functional, from which the others start. The d⁰ molecules of Cr, Ru and Os were tested too, unless a doubt says otherwise, but are taken as open shells only where all four functionals prefer that by 8 kJ/mol or more, since exact exchange favours it. Other singlet molecules are restricted and untested. r²SCAN has no exact exchange, and usually puts barriers too low. Spin–orbit coupling is left out, but for the levels of free O, OH and halogen atoms, which are from separate first-order PBE0 runs in our DFT code.", "thermal_terms": "Ideal gases at 1 bar, of rigid rotors with unscaled harmonic vibrations, each in one conformer. The entropy of modes under about 100 cm⁻¹ is damped by Grimme's formula. All the methods share these terms.", "rates": "Transition-state theory from the free reactants over each saddle, with Eckart's tunnelling. That is in series with their meeting, as hard spheres 5 Å across, and with the products' parting, by detailed balance with such a meeting (or for a single product, with its falling apart at kT/h). They're forward rates, in the limit of high pressure, with any complex in a steady state. An error of 10 kJ/mol changes one eightfold at 300 °C. The shared entropies' error can be tenfold too, and isn't in the spread."}, "known_errors": ["Against measurements on small molecules, ωB97M-V missed three of our five marks. Its reaction enthalpies are off by 7 kJ/mol on average (8%) in 27 cases with no transition metal, which passed, and by 20 (24%) in 14 with one, which missed. Its 16 rates of abstraction are off threefold on average, which passed. Its 12 other rates are off twentyfold, and their changes between like cases by 106%, which missed. The worst are its only two of transition metals: Ti(NMe2)4 with NH3 is ten million times too slow, for no known reason, and Fe(CO)4 with H2, which changes spin, 20,000 times too fast. Its 20 activation energies are off by 7 kJ/mol (42%), which missed. In that order CCSD(T), which lacks that Ti case, is off by 6%, 16%, elevenfold, eightfold and 21%. Four more cases have no calculated rate. Nearly all the rates are of silanes and germanes, and none is of Mo, W, Ru, Rh or Ir, nor of an exchange between centres, a silylation, an addition to an oxo or a transfer of O.", "In 47 random cases with a rate, most of them small, a separate search from other random starts gave one over ten times higher in 1 (2%), by 300,000 times, and over ten times lower in 2.", "DFT refines only the potential's lowest saddle for a stage, unless that fails. ", "No site's model was checked against a measurement on a surface. So a small difference between two sites may be chance."], "molecules": {"SiCl(CH3)3": {"spin": "singlet", "reacting_bonds": ["Si–Cl 2.08 Å, order 1.09"], "charges_e": ["Si +0.39"], "dipole_D": 2.32, "symmetry_number": 3}, "Si(OH)(OSiH3)3": {"spin": "singlet", "reacting_bonds": ["H–O 0.96 Å, order 0.93"], "dipole_D": 0.85, "symmetry_number": 1}, "Si(CH3)3(OSi(OSiH3)3)": {"spin": "singlet", "reacting_bonds": ["Si–O 1.66 Å, order 1.03"], "charges_e": ["Si +0.46"], "dipole_D": 1.66, "symmetry_number": 1}, "HCl": {"spin": "singlet", "reacting_bonds": ["H–Cl 1.28 Å, order 0.99"], "dipole_D": 1.26, "symmetry_number": 1}}, "reaction_enthalpy_at_298_K_kJ_mol": {"ωB97M-V": -20.6, "PW6B95-D3(BJ)": -21.3, "PBE0-D3(BJ)": -16.3, "r²SCAN-D4": -19.0, "range": "5.0 kJ/mol, 26% of their mean size", "signs": "agree"}, "of_which_zero_point_kJ_mol": -8.1, "reaction_entropy_at_298_K_J_mol_K": -45.1, "ωB97M-V_reaction_free_energy_at_1_bar_kJ_mol": {"100 °C": -3.1, "200 °C": 2.4, "300 °C": 8.0, "400 °C": 13.6}, "paths": [{"whole_spin": "singlet", "tries": 224, "path": "The lowest found. A lower one may exist.", "stages": [{"saddle_between": "the reactants' complex and the products' complex, by descents on the potential, whose saddle is like this one", "imaginary_mode_cm-1": "146i", "enthalpy_over_the_free_reactants_at_298_K_kJ_mol": {"ωB97M-V": 95.9, "PW6B95-D3(BJ)": 93.0, "PBE0-D3(BJ)": 95.3, "r²SCAN-D4": 97.3, "range": "4.3 kJ/mol, 5% of their mean size", "signs": "agree"}, "of_which_zero_point_kJ_mol": 5.9, "entropy_at_298_K_J_mol_K": -205.8, "parting": ["Si–Cl 2.37 Å, order 0.70", "H–O 0.99 Å, order 0.81"], "forming": ["Si–O 2.04 Å, order 0.49", "H–Cl 2.00 Å, order 0.16"], "charge_on_the_first_reactants_atoms_e": -0.15, "structure_Å": "C 0.00 0.00 0.00; H -0.26 0.46 -0.96; H -0.09 0.76 0.80; H -0.76 -0.77 0.20; Si 1.70 -0.85 0.03; C 1.62 -1.62 1.74; H 2.33 -2.45 1.84; H 0.60 -1.97 1.95; H 1.89 -0.87 2.50; C 1.71 -2.01 -1.43; H 2.18 -1.53 -2.30; H 0.69 -2.30 -1.71; H 2.30 -2.91 -1.20; Cl 4.06 -0.88 0.23; O 2.38 0.94 -0.68; H 3.35 0.79 -0.59; Si 1.81 2.30 -1.45; O 3.14 3.13 -1.85; Si 3.72 4.65 -1.57; H 2.68 5.66 -1.90; H 4.11 4.78 -0.14; H 4.91 4.84 -2.44; O 0.89 3.16 -0.45; Si -0.68 3.58 -0.18; H -1.57 2.89 -1.14; H -0.80 5.05 -0.35; H -1.03 3.21 1.21; O 0.96 1.88 -2.75; Si 1.00 0.85 -4.04; H 0.65 1.62 -5.25; H 0.01 -0.23 -3.82; H 2.36 0.28 -4.18"}]}], "rates": {"°C": [100, 200, 300, 400], "log10_rate_constant_cm3_per_molecule_and_s": {"ωB97M-V": [-30.7, -27.7, -25.8, -24.4], "PW6B95-D3(BJ)": [-30.3, -27.4, -25.5, -24.2], "PBE0-D3(BJ)": [-30.6, -27.6, -25.7, -24.3], "r²SCAN-D4": [-30.9, -27.9, -25.9, -24.5], "range": [0.6, 0.5, 0.4, 0.3]}, "ωB97M-V_log10_chance_per_collision": [-21.1, -18.2, -16.3, -15.0], "ωB97M-V_limited_at_300_°C_by": "a saddle", "ωB97M-V_tunnelling_factor_at_the_highest_saddle": [1.0, 1.0, 1.0, 1.0]}, "run_times": ["search over shapes, conformers and spins, with the learned potential OrbMol-v2, 3 runs (2 to 18 atoms): 10 to 70 s each on 4 vCPUs (AMD EPYC).", "ωB97X-D3(BJ) relaxations and vibrations, and single points in four functionals, in PySCF (14 atoms): 279 s on 8 vCPUs (Intel Xeon).", "ωB97X-D3(BJ) relaxations and vibrations, and single points in four functionals, in PySCF (18 atoms): 841 s on 16 vCPUs (AMD EPYC).", "search over shapes, conformers and spins, with the learned potential OrbMol-v2 (30 atoms): 91 s on 16 vCPUs (Intel Xeon).", "ωB97X-D3(BJ) relaxations and vibrations, and single points in four functionals, in PySCF (30 atoms): 2,949 s on 32 vCPUs (AMD EPYC).", "ωB97X-D3(BJ) relaxations and vibrations, and single points in four functionals, in PySCF (2 atoms): 8 s on 4 vCPUs (AMD EPYC).", "search for a reaction's path, with the learned potential OrbMol-v2, 2 runs (32 atoms): 1,001 to 1,252 s each on 16 vCPUs (AMD EPYC, Intel Xeon).", "ωB97X-D3(BJ) saddle search and vibrations, and single points in four functionals, in PySCF (32 atoms): 3,976 s on 32 vCPUs (AMD EPYC)."]}